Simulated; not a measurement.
{"material": "amorphous Si₂₀Ge₁₈Sb₆S₅₆", "family": "chalcogenide glasses", "design": {"Ge": 18, "As": 0, "Sb": 6, "Si": 20, "Ga": 0, "chalcogens": {"S": 100}}, "nominal_atomic_percent": {"Si": 20, "Ge": 18, "Sb": 6, "S": 56.0}, "method": "One small cell of this glass, which a learned potential quenched from the melt. r²SCAN-D3 in the DFT code relaxed the atoms without spin, in a cell whose volume the potential had set, and HSE06 was run on the result. A gap lies between a cell's highest filled and lowest empty levels at Γ. The gap without tail states leaves about four orbitals per hundred atoms out of each band. The formation energy is from the elements' crystals, with no correction. The quench is many orders of magnitude faster than any real melt's, and the glass has no hydrogen or pores, so a deposited film may be denser or lighter. This composition may crystallise or unmix when it is really melted. In tests r²SCAN-D3 lowered the potential's resting cells by 20 to 75 meV/atom, so the potential's structures are approximate.", "check_against_measurements": "None of these values has been checked against measurements.", "atoms_in_the_cell": {"Ge": 14, "S": 45, "Sb": 6, "Si": 16}, "shows_crystalline_order": false, "formation_energy_ev_per_atom": -0.403, "r2scan_gap_ev": 1.316, "r2scan_gap_without_tail_states_ev": 2.122, "hse06_gap_ev": 1.746, "hse06_gap_without_tail_states_ev": 2.592, "relaxation": {"converged": true, "steps": 24, "energy_change_ev": -1.631, "largest_force_left_ev_per_angstrom": 0.051}, "structure_from_the_learned_potential": {"cubic_cell_side_angstrom": 13.437, "positions_angstrom": {"Ge": [[9.208, 9.013, 12.029], [12.476, 5.971, 4.08], [11.639, 4.216, 5.697], [11.843, 13.028, 7.221], [1.286, 1.284, 5.499], [9.465, 2.884, 5.88], [1.732, 7.315, 10.178], [10.413, 12.708, 12.524], [0.154, 4.317, 2.429], [3.138, 3.644, 8.343], [13.222, 7.373, 6.065], [11.105, 6.066, 10.055], [10.057, 5.471, 13.334], [2.977, 1.573, 3.535]], "S": [[9.484, 2.516, 8.2], [4.854, 11.934, 5.9], [1.516, 10.86, 0.35], [7.006, 3.341, 10.429], [2.421, 4.059, 3.163], [7.853, 5.781, 12.577], [5.359, 9.331, 3.692], [13.002, 2.658, 4.378], [7.886, 11.806, 4.295], [11.311, 7.756, 7.291], [10.995, 11.409, 2.693], [6.889, 9.627, 6.902], [6.239, 2.43, 4.284], [2.587, 12.295, 10.743], [12.839, 10.295, 9.331], [13.381, 12.811, 5.101], [10.63, 11.096, 6.788], [8.516, 4.416, 2.992], [8.25, 7.393, 4.967], [9.455, 9.563, 9.758], [9.177, 0.976, 1.997], [0.31, 9.581, 6.06], [4.341, 9.808, 11.853], [8.902, 6.127, 9.272], [5.499, 3.803, 1.318], [0.53, 6.03, 11.739], [3.68, 3.561, 6.088], [11.213, 10.524, 12.444], [3.671, 6.146, 10.843], [10.95, 7.365, 12.11], [6.15, 1.516, 7.636], [5.818, 11.912, 9.387], [1.502, 0.672, 2.01], [12.078, 0.286, 0.27], [3.064, 6.44, 0.824], [3.594, 9.755, 8.382], [6.876, 4.634, 7.079], [2.582, 3.462, 13.057], [10.916, 7.101, 2.754], [4.313, 12.656, 0.446], [10.359, 0.65, 5.511], [5.251, 5.906, 4.066], [10.43, 4.043, 11.372], [10.662, 12.923, 10.254], [7.504, 7.394, 1.813]], "Sb": [[2.717, 11.979, 2.184], [12.786, 4.146, 8.161], [1.49, 5.955, 7.749], [1.091, 1.84, 8.199], [8.684, 10.637, 2.278], [8.069, 12.853, 0.455]], "Si": [[6.355, 4.284, 3.209], [11.016, 10.835, 10.309], [8.939, 6.531, 3.144], [6.342, 10.631, 5.097], [12.001, 0.713, 4.15], [4.07, 10.931, 10.082], [8.481, 4.819, 10.843], [3.164, 11.421, 12.604], [11.063, 0.018, 2.11], [6.553, 7.576, 3.711], [7.463, 3.023, 8.385], [3.449, 4.416, 1.317], [12.097, 9.724, 7.382], [2.45, 5.505, 12.427], [5.294, 10.813, 7.65], [5.701, 3.058, 6.25]]}}, "structure_relaxed_by_dft": {"cubic_cell_side_angstrom": 13.437, "positions_angstrom": {"Ge": [[8.92, 8.83, 11.809], [12.793, 5.627, 4.418], [11.584, 3.767, 5.679], [11.942, 12.729, 7.08], [1.354, 1.273, 5.417], [9.217, 2.478, 5.664], [0.575, 7.098, 10.765], [10.445, 12.738, 12.431], [0.551, 4.509, 2.226], [3.068, 3.65, 8.468], [13.39, 6.901, 6.509], [10.952, 5.723, 10.099], [9.565, 5.676, 13.287], [3.075, 1.147, 3.482]], "S": [[9.097, 2.173, 8.002], [4.649, 12.127, 5.925], [2.172, 10.245, 0.342], [6.673, 3.381, 10.248], [2.657, 3.478, 3.037], [7.443, 6.104, 12.251], [5.508, 9.57, 3.767], [12.972, 2.413, 4.287], [7.167, 12.711, 3.652], [11.361, 7.486, 7.403], [10.369, 11.405, 2.321], [7.417, 10.573, 6.576], [5.886, 2.834, 4.186], [3.092, 12.129, 10.984], [12.734, 10.283, 9.361], [0.128, 12.668, 5.065], [10.973, 10.735, 6.395], [8.588, 4.673, 3.296], [8.42, 7.686, 5.208], [9.24, 9.598, 9.555], [9.59, 1.455, 1.873], [0.701, 9.041, 6.523], [5.338, 9.98, 11.927], [8.882, 5.928, 9.072], [5.766, 4.293, 1.218], [0.108, 5.168, 12.156], [3.389, 4.199, 6.192], [10.908, 10.498, 12.391], [2.932, 6.783, 11.314], [10.746, 7.348, 11.976], [5.601, 1.769, 7.432], [6.163, 12.372, 9.296], [1.483, 0.249, 2.022], [12.229, 0.057, 0.149], [2.451, 6.063, 1.277], [4.384, 9.775, 8.514], [6.862, 4.737, 6.954], [3.125, 3.475, 12.828], [11.312, 6.937, 3.168], [4.666, 12.434, 0.823], [10.402, 0.324, 5.41], [5.408, 6.356, 3.993], [9.924, 3.947, 11.562], [10.565, 12.924, 10.207], [8.081, 7.81, 2.011]], "Sb": [[2.821, 11.644, 2.266], [12.469, 3.415, 8.257], [0.969, 5.478, 8.493], [1.219, 1.555, 8.033], [7.972, 11.425, 1.708], [8.244, 0.404, 0.129]], "Si": [[6.435, 4.649, 3.24], [10.823, 10.773, 10.224], [9.244, 6.722, 3.467], [6.298, 11.239, 4.89], [12.067, 0.432, 4.078], [4.742, 11.047, 10.182], [8.15, 4.849, 10.72], [3.782, 11.191, 12.774], [11.109, 13.385, 1.971], [6.862, 7.928, 3.782], [7.183, 3.022, 8.21], [3.65, 4.236, 1.292], [12.24, 9.426, 7.436], [2.127, 5.378, 12.594], [5.659, 11.213, 7.587], [5.346, 3.468, 6.165]]}}, "run_times": ["a learned potential's quench at 0.5 K/ps in LAMMPS, 4 melts to a run, 4 runs (400 atoms): 6,629 to 8,126 s each on 4 vCPUs (AMD EPYC).", "a learned potential's quench of 6 small cells in LAMMPS (78 atoms): 261 s on 4 vCPUs (AMD EPYC).", "r²SCAN-D3 relaxation, 6 runs (78 to 81 atoms): 116 to 232 s each on 16 vCPUs (Intel Xeon).", "r²SCAN-D3 single point, 6 runs (78 to 81 atoms): 8 to 15 s each on 16 vCPUs (Intel Xeon).", "HSE06 single point, 6 runs (78 to 81 atoms): 22 to 62 s each on 16 vCPUs (Intel Xeon)."]}